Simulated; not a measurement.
{"material": "Ia-3 In₂O₃(100) on F-43m BP(100)", "family": "junctions of semiconductors and insulators", "design": {"substrate": "BP", "film": "In2O3", "fit": 1}, "method": "One abrupt interface between two stoichiometric slabs in vacuum, at 0 K, with the film strained to the substrate. Indices are on the axes of each space group's standard setting. Each crystal was relaxed beforehand in r²SCAN+rVV10 in VASP. The learned potential PET-MAD ranked its faces and endings, and with D3 chose the arrangement, and but for magnetic metals and some other magnets set the film's thinning and inner displacements and each slab's far face, which DFT holds as they are. r²SCAN+rVV10 in our DFT code (PAW, 480 eV, dipole correction) relaxed up to 6 Å on each side of the interface, and the same atoms of each slab alone, for up to three pairs of endings. The values are those of the pair with the highest work of separation less the cost of its two cuts, which is the potential's less what the bare slabs gain in DFT. That pair's bare film is then compared, by its shape, with a table, made once beforehand, of the substrates that this library's calculations relaxed for the same cut of its face. Here the most like of them lies clearly above the lowest in a cell that tiles this one, of those with no more paired anions. So the film is also started from that lowest slab, strained to fit, and relaxed and run in the same way as the search's. It ends 0.42 J/m² lower, so the work of separation, the film's bare levels and the dipole are that film's. The field that carries the film's band edges to the interface in the joined cell is still fitted with the search's own film. Band edges are those of the unstrained bulk crystals in HSE06, plus any spin–orbit shift, lined up by the atoms' potentials in each slab's middle, and followed to the interface along any field there. The spin–orbit shifts of In₂O₃ are from r²SCAN in VASP.", "check_against_measurements": {"summary": "The valence offsets were compared with published measurements on 103 pairs, whatever face was measured, and the conduction offsets on 40, many of them derived from measured gaps. They were 0.91 and 0.93 eV off (root mean square). Half of the valence offsets were within 0.38 eV, but 19 missed by over 1 eV, and the worst by 3.9 eV. Sorted afterwards, those with a face that is said to be made neutral by a partly filled plane, or with a warning of a field, did no better than predicting no change, and those with a gap of over 6 eV were about 1.2 eV off. The work and the dipole are unchecked. About a fifth of the library was added after this comparison: most of its magnets, ordered alloys and semimetals, every crystal of over 24 atoms, and those with Pr, Nd or a noble gas.", "properties": {"valence offset": {"bar": "missed, with a mean error in a change of 0.92 eV, against a bar of 0.35 and 1.76 for predicting no change", "least_change_taken_as_resolved": "0.95 eV"}, "conduction offset": {"bar": "missed, with a mean error in a change of 0.70 eV, against a bar of 0.35 and 1.42 for predicting no change", "least_change_taken_as_resolved": "0.95 eV"}}}, "known_limit": "Our DFT code often warns that a k-mesh, which is shifted off Γ, lacks the crystal's symmetry. For 107 bulk crystals with that warning, the HSE06 gaps were within 0.1 eV of VASP's. Its effect on the slabs is untested.", "warnings": ["Only those faces of In₂O₃ that have small cells were tried, so it may have one of lower energy.", "Nothing tests how far the two crystals would react in time, or whether this interface could be grown. Other faces, endings or oxygen contents can give very different values."], "caution": "Some of these results are doubtful; see the notes after them.", "substrate": {"formula": "BP", "space_group": "F-43m", "lattice_lengths_A": [4.527, 4.527, 4.527], "face": "(100)", "cells_in_the_ending": 2, "outer_planes_before_relaxing": "B, P₂ at 1.1 Å, B₂ at 2.3 Å", "on_the_relaxed_bare_face": "each element's outermost atom lies at a depth of 0.0 Å for B and 0.5 Å for P", "hse06_gap_eV": 1.95, "r2scan_rvv10_gap_without_spin_orbit_coupling_eV": 1.38, "spin_orbit_coupling_included": false, "bare_ionisation_energy_eV": null, "bare_electron_affinity_eV": null}, "film": {"formula": "In2O3", "space_group": "Ia-3", "lattice_lengths_A": [10.15, 10.15, 10.15], "face": "(100)", "cells_in_the_ending": 1, "outer_planes_before_relaxing": "O, In₂ at 1.2 Å, In₂ at 1.5 Å, O₇ at 2.4 Å (the cut goes through a plane of O₈, and leaves it partly filled, with O)", "on_the_relaxed_bare_face": "each element's outermost atom lies at a depth of 0.0 Å for O and 1.2 Å for In", "note": "The lattice lengths are the unstrained crystal's, and the bare levels the strained film's.", "hse06_gap_eV": 2.6, "r2scan_rvv10_gap_without_spin_orbit_coupling_eV": 1.61, "spin_orbit_coupling_included": true, "bare_ionisation_energy_eV": 8.24, "bare_electron_affinity_eV": 5.64}, "fit": "1 cell of In₂O₃(100) on 10 of BP(100), with [010] along [02-1], in 102.5 Å² and 360 atoms; the film is strained by −0.3% and −0.3% in the plane and +0.3% along its normal", "values": {"valence_offset_eV": -2.77, "conduction_offset_eV": -2.12, "work_of_separation_J_per_m2": null, "shortest_distance_across_A": 1.29, "interface_dipole_eV": null, "alignment": "a broken gap (type III), with the lower conduction edge in In₂O₃ and the higher valence edge in BP"}, "standard_errors": {"valence_offset_eV": 0.2, "conduction_offset_eV": 0.2, "interface_dipole_eV": null}, "definitions": {"valence_offset_eV": "The film's valence edge less the substrate's.", "conduction_offset_eV": "The film's conduction edge less the substrate's.", "work_of_separation_J_per_m2": "The energy to part the interface into two relaxed slabs, with the film still strained.", "shortest_distance_across_A": "The shortest distance between an atom of the substrate and one of the film.", "interface_dipole_eV": "How far joining raises the film's levels against the substrate's, from where a common vacuum level puts them.", "standard_errors": "Rough allowances for tied endings, a field in a slab, charge in r²SCAN's bands or a semimetal's gap on the k-mesh. They aren't statistical, and leave out the method's own error."}, "search": ["BP(100) is made neutral by a partly filled outer plane, and ends, before relaxing and in 2 cells of its face, in B, P₂ at 1.1 Å, B₂ at 2.3 Å", "In₂O₃ ends, before relaxing and in one cell of its face, in O, In₂ at 1.2 Å, In₂ at 1.5 Å, O₇ at 2.4 Å (the cut goes through a plane of O₈, and leaves it partly filled, with O)"], "other_endings": null, "bonding": "shortest distance across 1.29 Å (O–B, the film's atom first); contacts within 1.17 times their covalent radii and 0.7 Å of both atoms' shortest: O–B 4.9 per nm² at 1.29–1.36 Å, In–B 2.0 per nm² at 2.15–2.21 Å, In–P 5.9 per nm² at 2.58–2.73 Å", "structure": {"cell_A": [[-3.201, 9.603, 0.0], [-9.603, -3.201, 0.0], [0.0, 0.0, 57.6]], "symbols": "B P P B B P P B B P P B B P P B B P P B B P P B B P P B B P P B B P P B B P P B B P P B B P P B B P P B B P P B B P P B B P P B B P P B B P P B B P P B B P P B B P P B B P P B B P P B B P P B B P P B B P P B B P P B B P P B B P P B B P P B B P P B B P P B B P P B B P P B B P P B B P P B B P P B B P P B B P P B B P P B B P P B B P P B B P P B B P P B B P P B B P P B B P P B B P P B B P P B B P P B O In In In In O O O O O O O O O O O In In In In In In In In O O O O O O O O O O O O In In In In In In In In O O O O O O O O O O O O In In In In In In In In O O O O O O O O O O O O In In In In In In In In O O O O O O O O O O O O In In In In In In In In O O O O O O O O O O O O In In In In In In In In O O O O O O O O O O O O In In In In In In In In O O O O O O O O O O O In In In In O", "substrate_atoms": 200, "positions_from_the_learned_potential_A": [[-6.41, -0.0, 6.83], [-6.4, 4.65, 7.1], [-6.4, 1.74, 7.1], [-8.0, 4.8, 8.3], [-8.0, 1.6, 8.3], [-8.0, 3.2, 9.44], [-4.8, 3.2, 9.44], [-6.4, -0.0, 10.57], [-6.4, 3.2, 10.57], [-6.4, 4.8, 11.7], [-6.4, 1.6, 11.7], [-8.0, 4.8, 12.83], [-8.0, 1.6, 12.83], [-8.0, 3.2, 13.96], [-4.8, 3.2, 13.96], [-9.6, 3.2, 15.09], [-6.4, 3.2, 15.09], [-6.4, 4.8, 16.23], [-6.4, 1.6, 16.23], [-4.8, 1.6, 17.36], [-8.0, 1.6, 17.36], [-8.0, 3.2, 18.49], [-4.8, 3.2, 18.49], [-6.4, -0.0, 19.62], [-6.4, 3.2, 19.62], [-6.4, 4.8, 20.75], [-6.4, 1.6, 20.75], [-8.0, 4.8, 21.88], [-8.0, 1.6, 21.88], [-8.0, 3.19, 23.02], [-4.8, 3.19, 23.03], [-6.43, -0.02, 24.16], [-6.41, 3.18, 24.18], [-6.45, 4.82, 25.26], [-6.41, 1.54, 25.33], [-4.84, 1.61, 26.51], [-4.87, 4.79, 26.35], [-7.55, 3.16, 27.66], [-5.18, 3.26, 27.59], [-7.78, 3.32, 29.7], [-9.61, 3.2, 6.83], [-6.4, -1.75, 7.1], [-9.6, 4.94, 7.1], [-8.0, -1.6, 8.3], [-11.2, 4.8, 8.3], [-11.2, 6.4, 9.44], [-8.0, 6.4, 9.44], [-9.6, 3.2, 10.57], [-9.6, 6.4, 10.57], [-6.4, -1.6, 11.7], [-9.6, 4.8, 11.7], [-8.0, -1.6, 12.83], [-11.2, 4.8, 12.83], [-11.2, 6.4, 13.96], [-8.0, 6.4, 13.96], [0.0, 0.0, 15.09], [-9.6, 6.4, 15.09], [-6.4, -1.6, 16.23], [-9.6, 4.8, 16.23], [-8.0, 4.8, 17.36], [-11.2, 4.8, 17.36], [-11.2, 6.4, 18.49], [-8.0, 6.4, 18.49], [-9.6, 3.2, 19.62], [-9.6, 6.4, 19.62], [-6.4, -1.6, 20.75], [-9.6, 4.8, 20.75], [-8.0, -1.6, 21.88], [-11.2, 4.8, 21.88], [-11.18, 6.4, 23.02], [-8.02, 6.4, 23.01], [-9.58, 3.2, 24.16], [-9.59, 6.42, 24.19], [-6.44, -1.57, 25.35], [-9.58, 4.78, 25.28], [-7.99, 4.75, 26.5], [-8.0, 7.99, 26.45], [-11.5, 6.34, 27.4], [-8.19, 6.38, 27.57], [-9.89, 6.15, 28.56], [-3.21, 9.6, 6.83], [-9.6, 1.45, 7.1], [-9.6, -1.46, 7.1], [-1.6, 4.8, 8.3], [-1.6, 1.6, 8.3], [-1.6, 3.2, 9.44], [-8.0, -0.0, 9.44], [-12.8, 6.4, 10.57], [-9.6, 0.0, 10.57], [-9.6, 1.6, 11.7], [-9.6, -1.6, 11.7], [-11.2, 1.6, 12.83], [-1.6, 1.6, 12.83], [-1.6, 3.2, 13.96], [-8.0, -0.0, 13.96], [-3.2, 3.2, 15.09], [-9.6, -0.0, 15.09], [-9.6, 1.6, 16.23], [-9.6, -1.6, 16.23], [-8.0, -1.6, 17.36], [-1.6, 1.6, 17.36], [-1.6, 3.2, 18.49], [-8.0, -0.0, 18.49], [-0.0, 0.0, 19.62], [-9.6, 0.0, 19.62], [-9.6, 1.6, 20.75], [-9.6, -1.6, 20.75], [-1.6, 4.8, 21.88], [-1.6, 1.6, 21.88], [-1.61, 3.21, 23.0], [-8.0, -0.0, 23.0], [-9.6, -3.18, 24.1], [-9.58, 0.01, 24.1], [-9.56, 1.58, 25.29], [-9.62, -1.57, 25.22], [-8.11, -1.57, 26.46], [-7.99, 1.52, 26.58], [-1.82, 3.19, 27.51], [-8.19, -0.08, 27.79], [-9.98, 0.12, 28.82], [-3.21, 3.2, 6.83], [-3.2, 7.85, 7.1], [-3.2, 4.94, 7.1], [-4.8, 8.0, 8.3], [-4.8, 4.8, 8.3], [-4.8, 6.4, 9.44], [-11.21, 3.2, 9.44], [-3.2, 3.2, 10.57], [-3.2, 6.4, 10.57], [-3.2, 8.0, 11.7], [-3.2, 4.8, 11.7], [-4.8, 8.0, 12.83], [-4.8, 4.8, 12.83], [-4.8, 6.4, 13.96], [-11.2, 3.2, 13.96], [-6.4, 6.4, 15.09], [-3.2, 6.4, 15.09], [-3.2, 8.0, 16.23], [-3.2, 4.8, 16.23], [-1.6, 4.8, 17.36], [-4.8, 4.8, 17.36], [-4.8, 6.4, 18.49], [-11.2, 3.2, 18.49], [-3.2, 3.2, 19.62], [-3.2, 6.4, 19.62], [-3.2, 8.0, 20.75], [-3.2, 4.8, 20.75], [-4.8, 8.0, 21.88], [-4.8, 4.8, 21.88], [-4.83, 6.4, 23.01], [-11.19, 3.19, 23.01], [-3.2, 3.19, 24.15], [-3.21, 6.37, 24.09], [-3.22, 7.99, 25.15], [-3.19, 4.78, 25.27], [-11.16, 1.56, 26.35], [-11.24, 4.78, 26.27], [-4.76, 6.45, 27.39], [-11.09, 3.2, 27.38], [-3.12, 6.37, 28.22], [-6.41, 6.4, 6.83], [-3.2, 1.45, 7.1], [-6.4, 8.14, 7.1], [-4.8, 1.6, 8.3], [-4.8, -1.6, 8.3], [-4.8, -0.0, 9.44], [-1.6, -0.0, 9.44], [-6.4, 6.4, 10.57], [-3.2, 0.0, 10.57], [-3.2, 1.6, 11.7], [-6.4, 8.0, 11.7], [-4.8, 1.6, 12.83], [-8.0, 8.0, 12.83], [-4.8, 0.0, 13.96], [-1.6, 0.0, 13.96], [-6.4, -0.0, 15.09], [-3.2, 0.0, 15.09], [-3.2, 1.6, 16.23], [-6.4, 8.0, 16.23], [-4.8, 8.0, 17.36], [-8.0, 8.0, 17.36], [-4.8, 0.0, 18.49], [-1.6, 0.0, 18.49], [-6.4, 6.4, 19.62], [-3.2, 0.0, 19.62], [-3.2, 1.6, 20.75], [-6.4, 8.0, 20.75], [-4.8, 1.6, 21.88], [-8.0, 8.0, 21.88], [-4.82, -0.0, 23.03], [-1.63, 0.0, 23.01], [-6.43, 6.4, 24.13], [-3.22, -0.0, 24.16], [-3.26, 1.6, 25.31], [-6.42, 7.98, 25.27], [-4.78, 8.05, 26.31], [-1.6, 1.63, 26.37], [-4.55, -0.04, 27.59], [-1.34, 0.03, 27.43], [-2.85, -0.19, 28.66], [-3.1, 0.59, 50.77], [-9.2, -0.0, 49.25], [-4.24, 1.7, 49.56], [-7.73, 3.29, 49.03], [-1.77, -0.07, 49.35], [-6.3, 1.77, 49.12], [-5.66, 7.67, 48.55], [-1.19, 2.11, 49.02], [-9.45, 4.35, 48.65], [-7.61, -0.98, 48.45], [-3.83, 3.38, 48.47], [-2.56, 5.97, 48.46], [-3.23, 9.09, 48.28], [-6.79, 4.78, 48.02], [-3.21, 0.76, 47.89], [-8.82, 1.67, 48.16], [-2.29, 2.55, 47.16], [-3.88, 7.17, 47.43], [-8.56, 5.48, 47.09], [-6.96, 0.69, 47.21], [-10.49, 2.86, 47.32], [-3.57, -1.08, 47.01], [-5.24, 3.82, 47.04], [-8.73, -2.28, 47.12], [-4.71, 5.58, 46.14], [-10.33, 6.35, 46.21], [-10.84, 0.97, 46.23], [-5.24, -0.06, 46.19], [-9.09, 3.85, 45.83], [-6.51, 2.4, 45.95], [-0.85, 1.42, 45.9], [-5.09, 8.25, 45.77], [-7.96, -0.59, 45.75], [-11.87, 3.61, 45.78], [-3.76, 3.0, 45.62], [-7.65, 6.93, 45.84], [-6.21, -1.61, 44.96], [-2.94, 4.92, 44.97], [-5.84, 6.54, 44.61], [-4.9, 1.5, 44.63], [-9.72, -0.08, 44.66], [-10.67, 4.87, 44.61], [-1.36, 0.03, 44.3], [-7.78, 3.18, 44.31], [-12.42, 5.35, 43.53], [-8.55, 1.3, 43.53], [-7.01, 5.12, 43.53], [-3.14, 1.08, 43.53], [-1.71, 4.07, 43.44], [-4.24, 5.56, 43.44], [-9.95, 6.66, 43.44], [-5.61, -0.23, 43.44], [-6.05, 2.53, 43.08], [-10.01, -1.6, 43.08], [-9.51, 3.9, 43.07], [-5.55, 8.03, 43.08], [-8.58, 5.61, 42.1], [-6.98, 0.81, 42.1], [-2.18, 2.41, 42.1], [-3.78, 7.21, 42.1], [-3.89, -0.46, 42.1], [-10.07, 2.09, 42.1], [-8.47, -2.71, 42.1], [-5.49, 4.34, 42.1], [-7.91, -0.9, 41.12], [-3.95, 3.23, 41.12], [-7.65, 7.33, 41.12], [-11.61, 3.2, 41.12], [-2.64, 0.76, 40.76], [-3.31, 8.87, 40.76], [-7.21, 4.57, 40.76], [-8.35, 1.86, 40.76], [-4.74, 5.88, 40.67], [-5.41, 0.32, 40.67], [-10.15, 6.11, 40.67], [-10.82, 0.55, 40.67], [-2.98, 4.81, 39.89], [-6.18, -1.59, 39.89], [-9.06, 0.12, 39.55], [-11.3, 4.71, 39.55], [-6.5, 6.31, 39.55], [-4.26, 1.72, 39.55], [-7.78, 3.21, 39.21], [-1.38, 0.01, 39.21], [-6.02, 2.15, 38.44], [-5.35, 7.71, 38.44], [-10.21, -1.28, 38.44], [-9.54, 4.28, 38.44], [-8.11, 7.27, 38.35], [-7.45, -0.84, 38.35], [-3.55, 3.46, 38.35], [-2.41, 6.17, 38.35], [-12.45, 5.73, 37.98], [-6.81, 4.8, 37.98], [-3.11, 0.7, 37.98], [-8.75, 1.63, 37.99], [-2.18, 2.41, 37.01], [-3.78, 7.21, 37.01], [-8.58, 5.61, 37.01], [-6.98, 0.81, 37.01], [-10.29, 2.74, 37.01], [-3.67, -1.11, 37.01], [-5.27, 3.69, 37.01], [-8.69, -2.06, 37.01], [-4.71, 5.5, 36.03], [-10.35, 6.43, 36.03], [-10.85, 0.93, 36.03], [-5.21, -0.0, 36.03], [-9.05, 3.96, 35.67], [-6.51, 2.47, 35.67], [-0.81, 1.37, 35.67], [-5.15, 8.26, 35.67], [-7.94, -0.52, 35.58], [-11.82, 3.52, 35.58], [-3.75, 2.91, 35.58], [-7.62, 6.95, 35.58], [-6.17, -1.61, 34.84], [-2.96, 4.83, 34.87], [-5.88, 6.51, 34.51], [-4.88, 1.49, 34.49], [-9.67, -0.02, 34.52], [-10.65, 4.93, 34.49], [-1.44, 0.04, 34.17], [-7.76, 3.27, 34.13], [-12.47, 5.43, 33.52], [-8.54, 1.37, 33.24], [-7.03, 5.17, 33.21], [-3.13, 1.08, 33.18], [-1.62, 4.19, 33.27], [-4.25, 5.54, 33.37], [-9.92, 6.65, 33.18], [-5.57, -0.25, 33.35], [-6.01, 2.6, 32.97], [-10.06, -1.47, 32.93], [-9.48, 3.97, 32.81], [-5.63, 8.03, 32.92], [-8.59, 5.64, 31.82], [-6.91, 0.85, 31.99], [-2.17, 2.56, 32.06], [-3.78, 7.22, 32.15], [-3.97, -0.55, 31.87], [-10.0, 2.16, 31.82], [-8.49, -2.51, 32.08], [-5.4, 4.32, 32.0], [-7.62, -0.94, 31.04], [-3.72, 3.34, 31.06], [-7.93, 7.32, 30.77], [-2.1, 6.23, 31.07], [-3.23, 9.0, 30.97], [-7.26, 4.49, 30.24], [-8.19, 2.29, 30.48], [-4.93, 5.92, 30.78], [-5.26, 0.68, 30.72], [-10.0, 5.73, 29.83], [-10.28, 0.36, 30.09], [-3.29, 4.63, 29.6], [-6.19, -0.72, 29.49], [-11.87, 4.64, 29.66], [-6.45, 6.51, 29.45], [-2.83, -0.69, 29.85]], "relaxed_positions_A": [[-6.41, -0.0, 6.83], [-6.4, 4.65, 7.1], [-6.4, 1.74, 7.1], [-8.0, 4.8, 8.3], [-8.0, 1.6, 8.3], [-8.0, 3.2, 9.44], [-4.8, 3.2, 9.44], [-6.4, -0.0, 10.57], [-6.4, 3.2, 10.57], [-6.4, 4.8, 11.7], [-6.4, 1.6, 11.7], [-8.0, 4.8, 12.83], [-8.0, 1.6, 12.83], [-8.0, 3.2, 13.96], [-4.8, 3.2, 13.96], [-9.6, 3.2, 15.09], [-6.4, 3.2, 15.09], [-6.4, 4.8, 16.23], [-6.4, 1.6, 16.23], [-4.8, 1.6, 17.36], [-8.0, 1.6, 17.36], [-8.0, 3.2, 18.49], [-4.8, 3.2, 18.49], [-6.4, 0.0, 19.62], [-6.4, 3.2, 19.62], [-6.4, 4.8, 20.75], [-6.4, 1.6, 20.75], [-8.0, 4.8, 21.88], [-8.0, 1.6, 21.88], [-8.0, 3.19, 23.03], [-4.82, 3.19, 23.03], [-6.42, -0.01, 24.17], [-6.42, 3.18, 24.2], [-6.43, 4.84, 25.27], [-6.4, 1.54, 25.36], [-4.8, 1.61, 26.51], [-4.87, 4.81, 26.39], [-7.56, 3.2, 27.66], [-5.19, 3.25, 27.59], [-7.77, 3.34, 29.76], [-9.61, 3.2, 6.83], [-6.4, -1.75, 7.1], [-9.6, 4.94, 7.1], [-8.0, -1.6, 8.3], [-11.2, 4.8, 8.3], [-11.2, 6.4, 9.44], [-8.0, 6.4, 9.44], [-9.6, 3.2, 10.57], [-9.6, 6.4, 10.57], [-6.4, -1.6, 11.7], [-9.6, 4.8, 11.7], [-8.0, -1.6, 12.83], [-11.2, 4.8, 12.83], [-11.2, 6.4, 13.96], [-8.0, 6.4, 13.96], [0.0, 0.0, 15.09], [-9.6, 6.4, 15.09], [-6.4, -1.6, 16.23], [-9.6, 4.8, 16.23], [-8.0, 4.8, 17.36], [-11.2, 4.8, 17.36], [-11.2, 6.4, 18.49], [-8.0, 6.4, 18.49], [-9.6, 3.2, 19.62], [-9.6, 6.4, 19.62], [-6.4, -1.6, 20.75], [-9.6, 4.8, 20.75], [-8.0, -1.6, 21.88], [-11.2, 4.8, 21.88], [-11.19, 6.4, 23.02], [-8.01, 6.41, 23.01], [-9.59, 3.18, 24.17], [-9.59, 6.41, 24.18], [-6.43, -1.57, 25.34], [-9.58, 4.79, 25.29], [-8.0, 4.78, 26.49], [-8.0, 7.99, 26.45], [-11.51, 6.35, 27.42], [-8.23, 6.4, 27.6], [-9.94, 6.14, 28.62], [-3.21, 9.6, 6.83], [-9.6, 1.45, 7.1], [-9.6, -1.46, 7.1], [-1.6, 4.8, 8.3], [-1.6, 1.6, 8.3], [-1.6, 3.2, 9.44], [-8.0, -0.0, 9.44], [-12.8, 6.4, 10.57], [-9.6, 0.0, 10.57], [-9.6, 1.6, 11.7], [-9.6, -1.6, 11.7], [-11.2, 1.6, 12.83], [-1.6, 1.6, 12.83], [-1.6, 3.2, 13.96], [-8.0, 0.0, 13.96], [-3.2, 3.2, 15.09], [-9.6, 0.0, 15.09], [-9.6, 1.6, 16.23], [-9.6, -1.6, 16.23], [-8.0, -1.6, 17.36], [-1.6, 1.6, 17.36], [-1.6, 3.2, 18.49], [-8.0, 0.0, 18.49], [0.0, 0.0, 19.62], [-9.6, 0.0, 19.62], [-9.6, 1.6, 20.75], [-9.6, -1.6, 20.75], [-1.6, 4.8, 21.88], [-1.6, 1.6, 21.88], [-1.6, 3.21, 23.02], [-7.99, -0.0, 23.0], [-9.6, -3.2, 24.12], [-9.57, 0.02, 24.12], [-9.56, 1.57, 25.32], [-9.61, -1.56, 25.23], [-8.09, -1.56, 26.46], [-7.98, 1.55, 26.59], [-1.76, 3.18, 27.54], [-8.16, -0.06, 27.81], [-9.94, 0.08, 28.87], [-3.21, 3.2, 6.83], [-3.2, 7.85, 7.1], [-3.2, 4.94, 7.1], [-4.8, 8.0, 8.3], [-4.8, 4.8, 8.3], [-4.8, 6.4, 9.44], [-11.21, 3.2, 9.44], [-3.2, 3.2, 10.57], [-3.2, 6.4, 10.57], [-3.2, 8.0, 11.7], [-3.2, 4.8, 11.7], [-4.8, 8.0, 12.83], [-4.8, 4.8, 12.83], [-4.8, 6.4, 13.96], [-11.2, 3.2, 13.96], [-6.4, 6.4, 15.09], [-3.2, 6.4, 15.09], [-3.2, 8.0, 16.23], [-3.2, 4.8, 16.23], [-1.6, 4.8, 17.36], [-4.8, 4.8, 17.36], [-4.8, 6.4, 18.49], [-11.2, 3.2, 18.49], [-3.2, 3.2, 19.62], [-3.2, 6.4, 19.62], [-3.2, 8.0, 20.75], [-3.2, 4.8, 20.75], [-4.8, 8.0, 21.88], [-4.8, 4.8, 21.88], [-4.81, 6.39, 23.0], [-11.19, 3.19, 23.02], [-3.21, 3.19, 24.15], [-3.21, 6.36, 24.11], [-3.2, 7.97, 25.19], [-3.22, 4.77, 25.27], [-11.18, 1.54, 26.34], [-11.22, 4.74, 26.32], [-4.73, 6.45, 27.46], [-11.01, 3.13, 27.42], [-3.07, 6.3, 28.32], [-6.41, 6.4, 6.83], [-3.2, 1.45, 7.1], [-6.4, 8.14, 7.1], [-4.8, 1.6, 8.3], [-4.8, -1.6, 8.3], [-4.8, -0.0, 9.44], [-1.6, -0.0, 9.44], [-6.4, 6.4, 10.57], [-3.2, 0.0, 10.57], [-3.2, 1.6, 11.7], [-6.4, 8.0, 11.7], [-4.8, 1.6, 12.83], [-8.0, 8.0, 12.83], [-4.8, 0.0, 13.96], [-1.6, 0.0, 13.96], [-6.4, 0.0, 15.09], [-3.2, 0.0, 15.09], [-3.2, 1.6, 16.23], [-6.4, 8.0, 16.23], [-4.8, 8.0, 17.36], [-8.0, 8.0, 17.36], [-4.8, 0.0, 18.49], [-1.6, 0.0, 18.49], [-6.4, 6.4, 19.62], [-3.2, 0.0, 19.62], [-3.2, 1.6, 20.75], [-6.4, 8.0, 20.75], [-4.8, 1.6, 21.88], [-8.0, 8.0, 21.88], [-4.81, -0.0, 23.02], [-1.61, 0.0, 23.02], [-6.41, 6.41, 24.12], [-3.23, 0.0, 24.17], [-3.22, 1.61, 25.31], [-6.41, 7.99, 25.27], [-4.77, 8.01, 26.33], [-1.58, 1.62, 26.38], [-4.53, -0.04, 27.61], [-1.29, 0.01, 27.42], [-2.78, -0.16, 28.67], [-3.06, 0.68, 50.78], [-9.16, 0.08, 49.25], [-4.2, 1.78, 49.57], [-7.69, 3.37, 49.04], [-1.73, 0.02, 49.36], [-6.27, 1.86, 49.13], [-5.62, 7.76, 48.56], [-1.15, 2.2, 49.03], [-9.41, 4.43, 48.66], [-7.57, -0.9, 48.46], [-3.8, 3.47, 48.48], [-2.52, 6.06, 48.47], [-3.2, 9.18, 48.28], [-6.75, 4.87, 48.03], [-3.18, 0.85, 47.9], [-8.78, 1.75, 48.17], [-2.26, 2.63, 47.17], [-3.84, 7.26, 47.44], [-8.53, 5.56, 47.1], [-6.92, 0.77, 47.22], [-10.45, 2.95, 47.32], [-3.53, -0.99, 47.02], [-5.2, 3.9, 47.05], [-8.7, -2.19, 47.12], [-4.67, 5.67, 46.15], [-10.29, 6.44, 46.22], [-10.81, 1.06, 46.24], [-5.2, 0.02, 46.2], [-9.05, 3.93, 45.84], [-6.48, 2.49, 45.96], [-0.81, 1.51, 45.91], [-5.06, 8.33, 45.78], [-7.92, -0.5, 45.76], [-11.83, 3.69, 45.78], [-3.73, 3.08, 45.63], [-7.61, 7.02, 45.85], [-6.17, -1.52, 44.97], [-2.9, 5.01, 44.98], [-5.8, 6.62, 44.62], [-4.86, 1.59, 44.64], [-9.69, 0.01, 44.67], [-10.64, 4.96, 44.62], [-1.33, 0.12, 44.31], [-7.74, 3.27, 44.32], [-12.39, 5.44, 43.54], [-8.51, 1.39, 43.54], [-6.98, 5.21, 43.54], [-3.1, 1.16, 43.54], [-1.67, 4.16, 43.45], [-4.21, 5.64, 43.45], [-9.91, 6.75, 43.45], [-5.57, -0.15, 43.45], [-6.01, 2.62, 43.08], [-9.97, -1.51, 43.08], [-9.47, 3.98, 43.08], [-5.52, 8.11, 43.09], [-8.54, 5.7, 42.11], [-6.94, 0.9, 42.11], [-2.14, 2.5, 42.11], [-3.74, 7.3, 42.11], [-3.85, -0.38, 42.11], [-10.04, 2.18, 42.11], [-8.44, -2.63, 42.11], [-5.45, 4.42, 42.11], [-7.87, -0.82, 41.13], [-3.91, 3.31, 41.13], [-7.61, 7.42, 41.13], [-11.57, 3.29, 41.13], [-2.61, 0.84, 40.77], [-3.28, 8.96, 40.77], [-7.17, 4.66, 40.77], [-8.31, 1.94, 40.77], [-4.7, 5.97, 40.68], [-5.38, 0.41, 40.68], [-10.11, 6.19, 40.68], [-10.78, 0.63, 40.68], [-2.94, 4.9, 39.9], [-6.14, -1.5, 39.9], [-9.02, 0.2, 39.56], [-11.27, 4.79, 39.56], [-6.46, 6.39, 39.56], [-4.22, 1.81, 39.56], [-7.74, 3.3, 39.22], [-1.34, 0.1, 39.22], [-5.98, 2.23, 38.45], [-5.31, 7.79, 38.44], [-10.18, -1.19, 38.44], [-9.5, 4.37, 38.45], [-8.08, 7.36, 38.36], [-7.41, -0.76, 38.36], [-3.51, 3.54, 38.36], [-2.37, 6.26, 38.36], [-12.41, 5.82, 37.99], [-6.77, 4.89, 37.99], [-3.07, 0.78, 37.99], [-8.72, 1.71, 37.99], [-2.14, 2.5, 37.02], [-3.74, 7.3, 37.02], [-8.54, 5.7, 37.02], [-6.94, 0.9, 37.02], [-10.25, 2.82, 37.02], [-3.63, -1.03, 37.02], [-5.24, 3.78, 37.02], [-8.65, -1.98, 37.02], [-4.67, 5.58, 36.04], [-10.32, 6.51, 36.04], [-10.81, 1.02, 36.04], [-5.17, 0.09, 36.04], [-9.01, 4.04, 35.68], [-6.48, 2.56, 35.68], [-0.77, 1.45, 35.67], [-5.11, 8.35, 35.68], [-7.9, -0.44, 35.59], [-11.78, 3.61, 35.59], [-3.71, 2.99, 35.59], [-7.58, 7.04, 35.59], [-6.14, -1.52, 34.82], [-2.92, 4.91, 34.84], [-5.85, 6.6, 34.49], [-4.83, 1.58, 34.46], [-9.64, 0.04, 34.49], [-10.63, 5.0, 34.47], [-1.42, 0.13, 34.14], [-7.71, 3.36, 34.13], [-12.44, 5.52, 33.54], [-8.5, 1.44, 33.28], [-6.97, 5.24, 33.25], [-3.09, 1.18, 33.16], [-1.59, 4.24, 33.24], [-4.22, 5.64, 33.39], [-9.91, 6.71, 33.21], [-5.55, -0.15, 33.34], [-5.99, 2.66, 32.96], [-9.99, -1.41, 32.93], [-9.4, 4.05, 32.88], [-5.65, 8.14, 32.95], [-8.54, 5.72, 31.86], [-6.91, 0.91, 31.98], [-2.04, 2.62, 31.95], [-3.81, 7.33, 32.13], [-3.95, -0.44, 31.85], [-9.97, 2.27, 31.87], [-8.46, -2.49, 32.02], [-5.32, 4.39, 32.01], [-7.57, -0.9, 31.06], [-3.71, 3.35, 31.07], [-7.93, 7.4, 30.8], [-2.03, 6.48, 31.3], [-3.31, 9.13, 30.93], [-7.29, 4.5, 30.3], [-8.25, 2.3, 30.46], [-5.0, 6.06, 30.83], [-5.28, 0.76, 30.71], [-10.0, 5.67, 29.85], [-10.24, 0.23, 30.16], [-3.39, 4.36, 29.32], [-6.19, -0.65, 29.48], [-11.97, 4.6, 29.69], [-6.44, 6.55, 29.45], [-2.77, -0.54, 29.91]], "largest_force_eV_per_A": 0.052}, "notes_on_the_results": {"warnings": ["Alone, the slab of BP has states deep in its gap, as a face that isn't fully reconstructed does. Its bare levels, the dipole and the work may therefore be far from a real surface's, and so may the line-up where the crystals hardly bond.", "The slab of In₂O₃ carries a field, by which its levels are put 0.32 eV lower at the interface than in its middle. The values are less sure for that.", "Alone, the slab of In₂O₃ has states deep in its gap, as a face that isn't fully reconstructed does. Its bare levels, the dipole and the work may therefore be far from a real surface's, and so may the line-up where the crystals hardly bond.", "In r²SCAN's narrower gaps the two crystals' bands overlap, so charge that passes between them may make the offsets too small.", "The joined cell has rearranged, moving an atom of B in BP by 1.8 Å and an atom of O in In₂O₃ by 3.2 Å, and another search could end elsewhere.", "The crystals have begun to react or mix, and the values include that. These atoms have lost at least half of their shortest bonds to their own crystal, and are bonded to the other: 1 B of BP (from P to O), 1 O of In₂O₃ (from In to B) and 1 In of In₂O₃ (from O to B).", "Alone, the slab of BP has rearranged, moving an atom of B by 2.9 Å. Its bare levels are that slab's, and the work is measured against it.", "Alone, the slab of In₂O₃ has rearranged, moving an atom of O by 2.9 Å. Its bare levels are that slab's, and the work is measured against it.", "The joined cell is the search's own, and wasn't started again from the lower bare film, so it may not be the lowest. A lower one would have a higher work, and could have another line-up and dipole.", "The comparison with measurements had each search's own bare slabs and joined cell, so it doesn't test a work that is found this way."], "why_null": "Values of work_of_separation_J_per_m2, bare_ionisation_energy_eV, bare_electron_affinity_eV, interface_dipole_eV and other_endings that aren't known to be sound are left out."}, "run_times": ["structure search with the learned potential PET-MAD and D3 (360 atoms): 2,946 s on 16 vCPUs (AMD EPYC).", "r²SCAN+rVV10 potentials and edges of a bulk crystal in our DFT code, 2 runs (2 to 40 atoms): 6 to 42 s each on 16 vCPUs (Intel Xeon).", "HSE06 band edges of a bulk crystal in our DFT code (2 atoms): 7 s on 16 vCPUs (Intel Xeon).", "HSE06 band edges of a bulk crystal in our DFT code (40 atoms): 15 s on 60 vCPUs (AMD EPYC).", "r²SCAN+rVV10 relaxation of a slab in our DFT code, 7 runs (160 to 360 atoms): 159 to 2,659 s each on 16 vCPUs (AMD EPYC, Intel Xeon).", "r²SCAN+rVV10 single point of a slab in our DFT code, 7 runs (160 to 360 atoms): 64 to 521 s each on 16 vCPUs (AMD EPYC, Intel Xeon).", "r²SCAN+rVV10 relaxation of the film that starts from the table's slab in our DFT code (160 atoms): 210 s on 16 vCPUs (Intel Xeon).", "r²SCAN+rVV10 single point of the film that starts from the table's slab in our DFT code (160 atoms): 97 s on 16 vCPUs (Intel Xeon).", "HSE06 band edges of BP, at listed points and over the zone, in our DFT code (2 atoms): 7 s on 16 vCPUs (AMD EPYC).", "HSE06 band edges of In₂O₃, at listed points and over the zone, in our DFT code (40 atoms): 23 s on 16 vCPUs (Intel Xeon)."]}